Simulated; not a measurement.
{"material": "P-1 Mg₂V₂O₇(001) on Ia-3d Y₃Al₅O₁₂(110)", "family": "junctions of semiconductors and insulators", "design": {"substrate": "Y3Al5O12", "film": "Mg2V2O7", "fit": 1}, "method": "One abrupt interface between two stoichiometric slabs in vacuum, at 0 K, with the film strained to the substrate. Indices are on the axes of each space group's standard setting. Each crystal was relaxed beforehand in r²SCAN+rVV10 in VASP. The learned potential PET-MAD ranked its faces and endings, and with D3 chose the arrangement, and but for magnetic metals and some other magnets set the film's thinning and inner displacements and each slab's far face, which DFT holds as they are. r²SCAN+rVV10 in our DFT code (PAW, 480 eV, dipole correction) relaxed up to 6 Å on each side of the interface, and the same atoms of each slab alone, for up to three pairs of endings. The values are those of the pair with the highest work of separation less the cost of its two cuts, which is the potential's less what the bare slabs gain in DFT. That pair's bare substrate is then looked up in a table, made once beforehand, of the slabs that this library's calculations relaxed for the same cut of that face. The lowest in the same cell and on the same k-mesh is taken, unless one on another mesh, or in a smaller cell that tiles this one, is clearly lower. Any with more paired anions is passed over. The table's slab is run as it stands, in this cell and on this k-mesh, and here it's 0.26 J/m² lower than the search's own. So the work of separation, the substrate's bare levels and the dipole are that slab's. The bare film is the search's own, and may not be its lowest. The field that carries the joined cell's band edges to the interface is still fitted with the search's own slab. Band edges are those of the unstrained bulk crystals in HSE06, plus any spin–orbit shift, lined up by the atoms' potentials in each slab's middle, and followed to the interface along any field there. The spin–orbit shifts of Y₃Al₅O₁₂ are from r²SCAN in VASP.", "check_against_measurements": {"summary": "The valence offsets were compared with published measurements on 103 pairs, whatever face was measured, and the conduction offsets on 40, many of them derived from measured gaps. They were 0.91 and 0.93 eV off (root mean square). Half of the valence offsets were within 0.38 eV, but 19 missed by over 1 eV, and the worst by 3.9 eV. Sorted afterwards, those with a face that is said to be made neutral by a partly filled plane, or with a warning of a field, did no better than predicting no change, and those with a gap of over 6 eV were about 1.2 eV off. The work and the dipole are unchecked. About a fifth of the library was added after this comparison: most of its magnets, ordered alloys and semimetals, every crystal of over 24 atoms, and those with Pr, Nd or a noble gas.", "properties": {"valence offset": {"bar": "missed, with a mean error in a change of 0.92 eV, against a bar of 0.35 and 1.76 for predicting no change", "least_change_taken_as_resolved": "0.95 eV"}, "conduction offset": {"bar": "missed, with a mean error in a change of 0.70 eV, against a bar of 0.35 and 1.42 for predicting no change", "least_change_taken_as_resolved": "0.95 eV"}}}, "warnings": ["Only those faces of Y₃Al₅O₁₂ that have small cells were tried, so it may have one of lower energy.", "Nothing tests how far the two crystals would react in time, or whether this interface could be grown. Other faces, endings or oxygen contents can give very different values."], "caution": "Some of these results are doubtful; see the notes after them.", "substrate": {"formula": "Y3Al5O12", "space_group": "Ia-3d", "lattice_lengths_A": [11.98, 11.98, 11.98], "face": "(110)", "cells_in_the_ending": 1, "outer_planes_before_relaxing": "O, YAl at 0.4 Å, O₃ at 1.0 Å, Y₂Al₂O₄ at 1.6 Å (the cut goes through a plane of O₄, and leaves it partly filled, with O)", "on_the_relaxed_bare_face": "each element's outermost atom lies at a depth of 0.0 Å for O, 0.6 Å for Y and 0.7 Å for Al", "hse06_gap_eV": 6.25, "r2scan_rvv10_gap_without_spin_orbit_coupling_eV": 5.06, "spin_orbit_coupling_included": true, "bare_ionisation_energy_eV": 7.45, "bare_electron_affinity_eV": 1.2}, "film": {"formula": "Mg2V2O7", "space_group": "P-1", "lattice_lengths_A": [4.923, 5.367, 10.513], "face": "(001)", "cells_in_the_ending": 1, "outer_planes_before_relaxing": "O₂, Mg at 0.4 Å, V at 0.9 Å, O₂ at 1.8 Å", "on_the_relaxed_bare_face": "each element's outermost atom lies at a depth of 0.0 Å for O, 0.6 Å for Mg and 1.0 Å for V", "note": "The lattice lengths are the unstrained crystal's, and the bare levels the strained film's.", "hse06_gap_eV": 4.22, "r2scan_rvv10_gap_without_spin_orbit_coupling_eV": 3.02, "spin_orbit_coupling_included": false, "bare_ionisation_energy_eV": 8.36, "bare_electron_affinity_eV": 4.14}, "fit": "4 cells of Mg₂V₂O₇(001) on 1 of Y₃Al₅O₁₂(110), with [010] along [1-1-1], in 101.5 Å² and 376 atoms; the film is strained by +1.1% and −4.0% in the plane and +0.9% along its normal", "values": {"valence_offset_eV": -1.36, "conduction_offset_eV": -3.39, "work_of_separation_J_per_m2": 1.52, "shortest_distance_across_A": 1.79, "interface_dipole_eV": -0.45, "alignment": "staggered (type II), with the lower conduction edge in Mg₂V₂O₇ and the higher valence edge in Y₃Al₅O₁₂"}, "standard_errors": {}, "definitions": {"valence_offset_eV": "The film's valence edge less the substrate's.", "conduction_offset_eV": "The film's conduction edge less the substrate's.", "work_of_separation_J_per_m2": "The energy to part the interface into two relaxed slabs, with the film still strained.", "shortest_distance_across_A": "The shortest distance between an atom of the substrate and one of the film.", "interface_dipole_eV": "How far joining raises the film's levels against the substrate's, from where a common vacuum level puts them."}, "search": ["the learned potential PET-MAD, with D3's dispersion, relaxed 32 placings, and has a work of separation of 1.91 J/m² for this one, against its own bare slabs", "Y₃Al₅O₁₂ ends, before relaxing and in one cell of its face, in O, YAl at 0.4 Å, O₃ at 1.0 Å, Y₂Al₂O₄ at 1.6 Å (the cut goes through a plane of O₄, and leaves it partly filled, with O)", "Mg₂V₂O₇ ends, before relaxing and in one cell of its face, in O₂, Mg at 0.4 Å, V at 0.9 Å, O₂ at 1.8 Å"], "other_endings": [], "bonding": "shortest distance across 1.79 Å (O–Al, the film's atom first); contacts within 1.17 times their covalent radii and 0.7 Å of both atoms' shortest: O–Al 3.0 per nm² at 1.79–1.80 Å, Mg–O 5.9 per nm² at 1.89–2.14 Å, O–Y 3.9 per nm² at 2.29–2.71 Å", "structure": {"cell_A": [[10.375, 0.0, 0.0], [-3.458, 9.782, 0.0], [0.0, 0.0, 56.0]], "symbols": "O Y Al O O O Y Y Al Al O O O O O O O O Al Al Al Al O O O O O O O O Y Y Al Al O O O O Y Y Al Al O O O O Y Y Al Al O O O O O O O O Al Al Al Al O O O O O O O O Y Y Al Al O O O O Y Y Al Al O O O O Y Y Al Al O O O O O O O O Al Al Al Al O O O O O O O O Y Y Al Al O O O O Y Y Al Al O O O O Y Y Al Al O O O O O O O O Al Al Al Al O O O O O O O O Y Y Al Al O O O O Y Y Al Al O O O O Y Y Al Al O O O O O O O O Al Al Al Al O O O O O O O O Y Y Al Al O O O Y Al O O O Mg V O O O V Mg O O O O Mg V O O O V Mg O O O O Mg V O O O V Mg O O O O Mg V O O O V Mg O O O O Mg V O O O V Mg O O O O Mg V O O O V Mg O O O O Mg V O O O V Mg O O O O Mg V O O O V Mg O O O O Mg V O O O V Mg O O O O Mg V O O O V Mg O O O O Mg V O O O V Mg O O O O Mg V O O O V Mg O O O O Mg V O O O V Mg O O O O Mg V O O O V Mg O O O O Mg V O O O V Mg O O O O Mg V O O O V Mg O O", "substrate_atoms": 200, "positions_from_the_learned_potential_A": [[2.89, 2.3, 7.08], [6.27, 4.74, 7.43], [4.39, 2.21, 7.84], [6.03, 1.92, 7.18], [2.37, 5.06, 7.85], [-0.4, 4.88, 7.79], [1.13, 3.18, 7.94], [0.95, 6.58, 8.27], [4.17, 7.96, 8.48], [7.53, 1.71, 8.16], [9.15, 1.07, 8.07], [2.61, 8.51, 8.18], [7.46, 6.0, 8.52], [4.8, 3.78, 8.6], [4.73, 6.34, 8.41], [7.62, 3.45, 8.61], [0.26, 8.62, 9.15], [1.24, 1.22, 9.16], [10.16, 0.24, 9.36], [-1.57, 4.86, 9.21], [3.47, 4.93, 9.28], [1.76, 9.61, 9.4], [6.73, 1.01, 9.63], [5.3, 8.72, 9.53], [2.34, 3.56, 9.97], [-0.52, 6.25, 10.03], [-0.54, 3.62, 10.16], [2.37, 6.26, 10.14], [-2.57, 8.49, 10.23], [4.19, 1.4, 9.63], [6.21, 6.73, 10.27], [6.19, 3.14, 10.43], [2.49, 1.82, 10.19], [-0.86, 7.96, 10.3], [4.67, 4.9, 10.84], [7.5, 4.93, 10.87], [2.14, 9.02, 11.09], [9.82, 0.8, 11.08], [0.88, 4.87, 11.38], [7.76, 0.02, 11.51], [2.6, 7.35, 11.49], [9.49, 2.49, 11.44], [4.29, 7.56, 11.89], [7.8, 2.3, 11.91], [-0.49, 8.42, 12.01], [2.28, 1.38, 11.92], [4.28, 0.58, 12.52], [-2.61, 9.16, 12.44], [7.79, 5.51, 12.49], [4.31, 4.3, 12.46], [5.27, 2.79, 12.49], [6.8, 6.98, 12.52], [0.14, 3.12, 12.72], [1.59, 6.66, 12.72], [-0.89, 5.78, 12.86], [2.62, 4.0, 12.86], [5.65, 9.19, 13.38], [6.45, 0.59, 13.38], [6.92, 2.45, 13.55], [1.73, 2.45, 13.55], [5.19, 7.34, 13.55], [-0.0, 7.34, 13.55], [4.72, 5.48, 13.72], [7.38, 4.3, 13.72], [0.89, 8.89, 14.24], [0.84, 0.89, 14.24], [3.32, 1.77, 14.38], [-1.59, 8.01, 14.38], [8.51, 2.06, 14.55], [3.6, 7.72, 14.55], [-0.86, 4.28, 14.61], [2.59, 5.5, 14.61], [2.59, 9.17, 14.61], [9.51, 0.61, 14.61], [0.47, 6.26, 15.07], [1.26, 3.52, 15.07], [6.08, 7.16, 15.24], [6.02, 2.62, 15.24], [2.59, -0.0, 15.67], [6.05, 4.89, 15.67], [7.78, 7.34, 15.67], [4.32, 2.45, 15.67], [8.18, 5.67, 16.1], [3.92, 4.11, 16.1], [9.21, 0.08, 16.27], [2.9, 9.7, 16.27], [4.32, 7.95, 16.73], [7.78, 1.83, 16.73], [0.86, 3.06, 16.73], [0.86, 6.72, 16.73], [2.57, 6.26, 16.79], [-0.84, 3.52, 16.79], [4.02, 1.28, 16.95], [-2.29, 8.51, 16.95], [1.17, 1.36, 17.1], [0.56, 8.42, 17.1], [7.05, 3.83, 17.62], [5.05, 5.95, 17.62], [3.46, 4.89, 17.79], [5.19, -0.0, 17.79], [0.0, 0.0, 17.79], [-1.73, 4.89, 17.79], [-0.14, 5.95, 17.95], [1.87, 3.83, 17.95], [5.75, 8.42, 18.47], [6.35, 1.36, 18.47], [2.9, 8.51, 18.62], [9.21, 1.28, 18.62], [4.35, 3.52, 18.79], [7.75, 6.26, 18.79], [2.59, 1.83, 18.84], [-0.86, 7.95, 18.84], [6.05, 6.72, 18.84], [6.05, 3.06, 18.84], [-2.29, 9.7, 19.31], [4.02, 0.08, 19.31], [-1.26, 4.11, 19.47], [2.99, 5.67, 19.47], [4.32, 9.78, 19.9], [0.86, 4.89, 19.9], [-0.86, 2.45, 19.9], [2.59, 7.34, 19.9], [0.84, 2.62, 20.33], [0.89, 7.16, 20.33], [6.45, 3.52, 20.5], [5.65, 6.26, 20.5], [7.78, 5.5, 20.96], [4.32, 4.28, 20.96], [4.32, 0.61, 20.96], [-2.59, 9.17, 20.96], [-1.59, 7.72, 21.02], [3.32, 2.06, 21.02], [3.6, 8.01, 21.19], [8.51, 1.77, 21.19], [6.02, 0.89, 21.33], [6.08, 8.89, 21.33], [2.2, 4.3, 21.85], [-0.47, 5.48, 21.85], [-0.0, 7.34, 22.02], [5.19, 7.34, 22.02], [1.73, 2.45, 22.02], [6.92, 2.45, 22.02], [1.26, 0.59, 22.19], [0.47, 9.19, 22.19], [7.83, 4.0, 22.69], [4.28, 5.8, 22.67], [6.79, 6.66, 22.84], [5.32, 3.15, 22.8], [1.59, 6.98, 23.04], [0.14, 2.81, 23.04], [2.6, 9.13, 23.06], [9.51, 0.62, 23.12], [-0.85, 4.28, 23.1], [2.58, 5.53, 23.07], [7.39, 1.38, 23.53], [4.73, 8.42, 23.55], [2.61, 2.25, 23.69], [-0.91, 7.55, 23.68], [6.08, 4.88, 24.15], [-0.89, 9.77, 24.12], [4.3, 2.49, 24.08], [-2.58, 7.32, 24.14], [4.72, 0.8, 24.4], [-2.98, 8.97, 24.64], [2.31, 4.95, 24.69], [-0.55, 4.85, 24.72], [0.89, 3.12, 25.29], [0.94, 6.67, 25.41], [4.35, 7.93, 25.22], [7.76, 1.84, 25.2], [9.44, 1.29, 25.28], [2.65, 8.47, 25.27], [7.48, 6.16, 25.44], [4.65, 3.64, 25.37], [4.74, 6.25, 25.49], [7.38, 3.51, 25.57], [0.19, 8.78, 26.12], [1.59, 1.05, 26.14], [0.01, 0.01, 26.31], [-1.7, 4.89, 26.28], [3.47, 4.94, 26.21], [5.15, 0.12, 25.99], [6.8, 0.92, 26.39], [5.35, 8.67, 26.5], [2.49, 3.48, 26.84], [-0.71, 6.36, 26.91], [-0.65, 3.5, 26.86], [2.41, 6.24, 26.95], [-2.54, 8.59, 27.51], [4.46, 1.35, 27.09], [6.24, 6.61, 27.34], [5.87, 3.16, 27.4], [2.79, 1.82, 27.19], [-0.87, 8.02, 27.34], [4.66, 5.01, 27.78], [7.55, 4.86, 27.81], [9.76, 0.85, 28.06], [4.26, 9.74, 28.17], [9.17, 2.56, 28.15], [7.51, 2.1, 28.72], [4.43, 2.24, 48.92], [2.5, 4.19, 48.63], [5.43, 0.65, 48.28], [3.79, 3.41, 47.92], [4.94, 4.54, 47.32], [6.25, 1.67, 46.89], [3.46, 2.74, 46.26], [1.98, 1.99, 45.58], [4.65, 4.09, 45.1], [2.31, 0.52, 44.79], [6.3, 3.09, 44.63], [4.82, 0.53, 43.74], [3.58, 3.04, 43.58], [2.13, 4.38, 43.3], [4.0, 1.61, 42.74], [2.55, 0.78, 42.05], [4.87, 1.99, 41.4], [6.94, 3.99, 41.31], [2.85, 5.03, 40.46], [5.7, 3.09, 40.01], [4.09, 4.19, 39.77], [1.78, 1.62, 39.48], [6.89, 4.3, 38.76], [4.58, 1.73, 38.47], [2.97, 2.82, 38.23], [5.83, 0.89, 37.78], [1.74, 1.93, 36.94], [3.8, 3.93, 36.84], [6.13, 5.13, 36.2], [4.67, 4.31, 35.51], [1.35, 1.54, 34.95], [5.0, 2.83, 34.77], [3.01, 0.55, 34.52], [2.39, 3.02, 33.54], [5.57, 0.49, 33.34], [4.08, 1.85, 33.25], [6.73, 3.94, 32.68], [5.43, 2.99, 32.16], [2.52, 3.85, 30.9], [3.44, 1.27, 31.42], [3.32, 2.32, 30.18], [1.07, 0.04, 29.19], [4.85, 2.62, 29.58], [2.45, 1.49, 28.9], [-0.76, 2.24, 48.92], [7.69, 4.19, 48.63], [0.24, 0.65, 48.28], [8.98, 3.41, 47.92], [-0.25, 4.54, 47.32], [1.06, 1.67, 46.89], [8.65, 2.74, 46.26], [7.17, 1.99, 45.58], [-0.54, 4.09, 45.1], [7.49, 0.52, 44.79], [1.11, 3.09, 44.63], [10.01, 0.53, 43.74], [8.77, 3.04, 43.58], [7.32, 4.38, 43.3], [9.19, 1.61, 42.74], [7.74, 0.78, 42.05], [-0.31, 1.99, 41.4], [1.75, 3.99, 41.31], [8.03, 5.03, 40.46], [0.52, 3.09, 40.01], [-1.1, 4.19, 39.77], [6.97, 1.62, 39.48], [1.7, 4.3, 38.76], [-0.61, 1.73, 38.47], [8.16, 2.82, 38.23], [0.64, 0.89, 37.78], [6.92, 1.93, 36.94], [-1.39, 3.93, 36.84], [0.94, 5.13, 36.2], [-0.51, 4.31, 35.51], [6.54, 1.54, 34.95], [-0.12, 2.83, 34.78], [8.12, 0.47, 34.52], [7.59, 2.98, 33.82], [0.33, 0.52, 33.32], [9.12, 1.79, 33.46], [1.69, 4.05, 32.44], [0.0, 3.53, 32.3], [7.56, 4.1, 31.2], [8.52, 1.63, 31.48], [-0.57, 2.58, 30.93], [6.62, 2.09, 30.58], [0.61, 1.55, 30.55], [-0.76, 3.59, 29.53], [0.11, 7.13, 48.92], [-1.82, 9.09, 48.63], [1.11, 5.54, 48.28], [-0.53, 8.31, 47.92], [0.62, 9.43, 47.32], [1.93, 6.56, 46.89], [-0.86, 7.63, 46.26], [-2.35, 6.88, 45.58], [0.32, 8.98, 45.1], [8.36, 5.41, 44.79], [1.97, 7.98, 44.63], [0.5, 5.43, 43.74], [-0.74, 7.93, 43.58], [-2.19, 9.27, 43.3], [-0.32, 6.5, 42.74], [-1.77, 5.68, 42.05], [0.55, 6.88, 41.4], [2.61, 8.88, 41.31], [1.98, 0.14, 40.46], [1.38, 7.98, 40.01], [-0.24, 9.08, 39.77], [7.84, 6.51, 39.48], [2.56, 9.19, 38.76], [0.26, 6.62, 38.47], [-1.35, 7.72, 38.23], [1.5, 5.78, 37.78], [7.79, 6.82, 36.94], [-0.52, 8.82, 36.84], [5.27, 0.24, 36.2], [0.35, 9.2, 35.51], [7.4, 6.43, 34.95], [0.75, 7.76, 34.65], [-1.23, 5.46, 34.47], [-2.03, 7.73, 33.42], [1.47, 5.58, 33.11], [-0.29, 6.79, 33.12], [2.33, 9.07, 32.17], [0.71, 8.27, 31.84], [-2.16, 8.95, 31.02], [-0.72, 6.24, 30.84], [0.35, 7.42, 30.29], [8.29, 5.16, 29.67], [1.76, 6.7, 29.84], [-0.3, 8.37, 29.0], [5.29, 7.13, 48.92], [3.36, 9.09, 48.63], [6.3, 5.54, 48.28], [4.66, 8.31, 47.92], [5.8, 9.43, 47.32], [7.12, 6.56, 46.89], [4.32, 7.63, 46.26], [2.84, 6.88, 45.58], [5.51, 8.98, 45.1], [3.17, 5.41, 44.79], [7.16, 7.98, 44.63], [5.69, 5.43, 43.74], [4.45, 7.93, 43.58], [3.0, 9.27, 43.3], [4.86, 6.5, 42.74], [3.41, 5.68, 42.05], [5.74, 6.88, 41.4], [-2.57, 8.88, 41.31], [7.17, 0.14, 40.46], [6.57, 7.98, 40.01], [4.95, 9.08, 39.77], [2.65, 6.51, 39.48], [-2.62, 9.19, 38.76], [5.45, 6.62, 38.47], [3.84, 7.72, 38.23], [6.69, 5.78, 37.78], [2.6, 6.82, 36.94], [4.66, 8.82, 36.84], [0.08, 0.24, 36.2], [5.54, 9.2, 35.51], [2.22, 6.43, 34.95], [5.88, 7.76, 34.66], [3.86, 5.47, 34.52], [3.26, 7.89, 32.88], [6.37, 5.45, 33.42], [4.84, 6.71, 33.21], [-2.92, 8.81, 32.47], [5.85, 8.11, 31.9], [2.93, 9.78, 30.73], [4.63, 5.89, 31.13], [5.47, 7.12, 30.46], [3.18, 6.04, 28.68], [6.89, 6.62, 29.72], [4.55, 7.67, 29.07]], "relaxed_positions_A": [[2.89, 2.3, 7.08], [6.27, 4.74, 7.43], [4.39, 2.21, 7.84], [6.03, 1.92, 7.18], [2.37, 5.06, 7.85], [-0.4, 4.88, 7.79], [1.13, 3.18, 7.94], [0.95, 6.58, 8.27], [4.17, 7.96, 8.48], [7.53, 1.71, 8.16], [9.15, 1.07, 8.07], [2.61, 8.51, 8.18], [7.46, 6.0, 8.52], [4.8, 3.78, 8.6], [4.73, 6.34, 8.41], [7.62, 3.45, 8.61], [0.26, 8.62, 9.15], [1.24, 1.22, 9.16], [10.16, 0.24, 9.36], [-1.57, 4.86, 9.21], [3.47, 4.93, 9.28], [1.76, 9.61, 9.4], [6.73, 1.01, 9.63], [5.3, 8.72, 9.53], [2.34, 3.56, 9.97], [-0.52, 6.25, 10.03], [-0.54, 3.62, 10.16], [2.37, 6.26, 10.14], [-2.57, 8.49, 10.23], [4.19, 1.4, 9.63], [6.21, 6.73, 10.27], [6.19, 3.14, 10.43], [2.49, 1.82, 10.19], [-0.86, 7.96, 10.3], [4.67, 4.9, 10.84], [7.5, 4.93, 10.87], [2.14, 9.02, 11.09], [9.82, 0.8, 11.08], [0.88, 4.87, 11.38], [7.76, 0.02, 11.51], [2.6, 7.35, 11.49], [9.49, 2.49, 11.44], [4.29, 7.56, 11.89], [7.8, 2.3, 11.91], [-0.49, 8.42, 12.01], [2.28, 1.38, 11.92], [4.28, 0.58, 12.52], [-2.61, 9.16, 12.44], [7.79, 5.51, 12.49], [4.31, 4.3, 12.46], [5.27, 2.79, 12.49], [6.8, 6.98, 12.52], [0.14, 3.12, 12.72], [1.59, 6.66, 12.72], [-0.89, 5.78, 12.86], [2.62, 4.0, 12.86], [5.65, 9.19, 13.38], [6.45, 0.59, 13.38], [6.92, 2.45, 13.55], [1.73, 2.45, 13.55], [5.19, 7.34, 13.55], [0.0, 7.34, 13.55], [4.72, 5.48, 13.72], [7.38, 4.3, 13.72], [0.89, 8.89, 14.24], [0.84, 0.89, 14.24], [3.32, 1.77, 14.38], [-1.59, 8.01, 14.38], [8.51, 2.06, 14.55], [3.6, 7.72, 14.55], [-0.86, 4.28, 14.61], [2.59, 5.5, 14.61], [2.59, 9.17, 14.61], [9.51, 0.61, 14.61], [0.47, 6.26, 15.07], [1.26, 3.52, 15.07], [6.08, 7.16, 15.24], [6.02, 2.62, 15.24], [2.59, 0.0, 15.67], [6.05, 4.89, 15.67], [7.78, 7.34, 15.67], [4.32, 2.45, 15.67], [8.18, 5.67, 16.1], [3.92, 4.11, 16.1], [9.21, 0.08, 16.27], [2.9, 9.7, 16.27], [4.32, 7.95, 16.73], [7.78, 1.83, 16.73], [0.86, 3.06, 16.73], [0.86, 6.72, 16.73], [2.57, 6.26, 16.79], [-0.84, 3.52, 16.79], [4.02, 1.28, 16.95], [-2.29, 8.51, 16.95], [1.17, 1.36, 17.1], [0.56, 8.42, 17.1], [7.05, 3.83, 17.62], [5.05, 5.95, 17.62], [3.46, 4.89, 17.79], [5.19, 0.0, 17.79], [0.0, 0.0, 17.79], [-1.73, 4.89, 17.79], [-0.14, 5.95, 17.95], [1.87, 3.83, 17.95], [5.75, 8.42, 18.47], [6.35, 1.36, 18.47], [2.9, 8.51, 18.62], [9.21, 1.28, 18.62], [4.35, 3.52, 18.79], [7.75, 6.26, 18.79], [2.59, 1.83, 18.84], [-0.86, 7.95, 18.84], [6.05, 6.72, 18.84], [6.05, 3.06, 18.84], [-2.29, 9.7, 19.31], [4.02, 0.08, 19.31], [-1.26, 4.11, 19.47], [2.99, 5.67, 19.47], [4.32, 9.78, 19.9], [0.86, 4.89, 19.9], [-0.86, 2.45, 19.9], [2.59, 7.34, 19.9], [0.84, 2.62, 20.33], [0.89, 7.16, 20.33], [6.45, 3.52, 20.5], [5.65, 6.26, 20.5], [7.78, 5.5, 20.96], [4.32, 4.28, 20.96], [4.32, 0.61, 20.96], [-2.59, 9.17, 20.96], [-1.59, 7.72, 21.02], [3.32, 2.06, 21.02], [3.6, 8.01, 21.19], [8.51, 1.77, 21.19], [6.02, 0.89, 21.33], [6.08, 8.89, 21.33], [2.2, 4.3, 21.85], [-0.47, 5.48, 21.85], [0.0, 7.34, 22.02], [5.19, 7.34, 22.02], [1.73, 2.45, 22.02], [6.92, 2.45, 22.02], [1.26, 0.59, 22.19], [0.47, 9.19, 22.19], [7.82, 4.0, 22.71], [4.28, 5.8, 22.69], [6.79, 6.67, 22.86], [5.32, 3.15, 22.81], [1.59, 6.98, 23.06], [0.14, 2.82, 23.05], [2.61, 9.13, 23.05], [9.51, 0.63, 23.09], [-0.84, 4.29, 23.1], [2.58, 5.52, 23.07], [7.38, 1.38, 23.53], [4.73, 8.42, 23.56], [2.61, 2.26, 23.7], [-0.9, 7.54, 23.69], [6.07, 4.88, 24.13], [-0.89, 9.77, 24.08], [4.3, 2.5, 24.08], [-2.58, 7.32, 24.15], [4.72, 0.81, 24.41], [-2.97, 8.97, 24.65], [2.31, 4.94, 24.69], [-0.55, 4.86, 24.73], [0.9, 3.12, 25.29], [0.93, 6.67, 25.39], [4.35, 7.92, 25.22], [7.76, 1.85, 25.19], [9.44, 1.29, 25.29], [2.66, 8.47, 25.29], [7.48, 6.16, 25.45], [4.66, 3.62, 25.39], [4.74, 6.25, 25.51], [7.39, 3.51, 25.59], [0.19, 8.78, 26.13], [1.59, 1.05, 26.16], [0.02, 0.01, 26.29], [-1.69, 4.89, 26.28], [3.47, 4.94, 26.21], [5.14, 0.12, 25.99], [6.79, 0.94, 26.38], [5.36, 8.66, 26.5], [2.51, 3.48, 26.87], [-0.71, 6.35, 26.94], [-0.63, 3.51, 26.88], [2.41, 6.24, 26.96], [-2.54, 8.59, 27.53], [4.46, 1.32, 27.14], [6.24, 6.6, 27.32], [5.87, 3.16, 27.38], [2.8, 1.81, 27.19], [-0.87, 8.02, 27.34], [4.67, 5.01, 27.8], [7.54, 4.84, 27.83], [9.75, 0.85, 28.06], [4.25, 9.72, 28.12], [9.15, 2.56, 28.14], [7.49, 2.07, 28.75], [4.42, 2.26, 48.92], [2.49, 4.21, 48.63], [5.42, 0.66, 48.28], [3.78, 3.43, 47.92], [4.93, 4.55, 47.32], [6.24, 1.69, 46.89], [3.45, 2.75, 46.26], [1.97, 2.01, 45.58], [4.64, 4.1, 45.1], [2.3, 0.53, 44.78], [6.29, 3.11, 44.63], [4.81, 0.55, 43.74], [3.57, 3.05, 43.57], [2.12, 4.4, 43.3], [3.99, 1.63, 42.74], [2.54, 0.8, 42.04], [4.87, 2.01, 41.4], [6.93, 4.01, 41.31], [2.84, 5.04, 40.46], [5.7, 3.11, 40.01], [4.08, 4.2, 39.77], [1.78, 1.63, 39.48], [6.88, 4.31, 38.76], [4.57, 1.74, 38.47], [2.96, 2.84, 38.23], [5.82, 0.9, 37.78], [1.73, 1.94, 36.93], [3.79, 3.95, 36.84], [6.12, 5.14, 36.2], [4.67, 4.32, 35.51], [1.34, 1.55, 34.94], [4.99, 2.84, 34.77], [2.99, 0.57, 34.54], [2.38, 3.02, 33.59], [5.53, 0.49, 33.42], [4.07, 1.87, 33.24], [6.74, 3.94, 32.7], [5.47, 2.96, 32.17], [2.49, 3.84, 30.94], [3.41, 1.27, 31.44], [3.29, 2.31, 30.19], [1.02, 0.05, 29.17], [4.83, 2.62, 29.6], [2.43, 1.49, 28.92], [-0.77, 2.26, 48.92], [7.68, 4.21, 48.63], [0.24, 0.66, 48.28], [8.97, 3.43, 47.92], [-0.26, 4.55, 47.32], [1.06, 1.69, 46.89], [8.64, 2.75, 46.26], [7.16, 2.01, 45.58], [-0.55, 4.1, 45.1], [7.49, 0.53, 44.78], [1.1, 3.11, 44.63], [10.0, 0.55, 43.74], [8.76, 3.05, 43.57], [7.31, 4.4, 43.3], [9.18, 1.63, 42.74], [7.73, 0.8, 42.04], [-0.32, 2.01, 41.4], [1.74, 4.01, 41.31], [8.03, 5.04, 40.46], [0.51, 3.11, 40.01], [-1.11, 4.2, 39.77], [6.96, 1.63, 39.48], [1.69, 4.31, 38.76], [-0.61, 1.74, 38.47], [8.15, 2.84, 38.23], [0.63, 0.9, 37.78], [6.91, 1.94, 36.93], [-1.4, 3.95, 36.84], [0.94, 5.14, 36.2], [-0.52, 4.32, 35.51], [6.53, 1.55, 34.94], [-0.12, 2.84, 34.8], [8.11, 0.49, 34.53], [7.6, 2.99, 33.86], [0.33, 0.53, 33.34], [9.13, 1.82, 33.46], [1.67, 4.03, 32.47], [-0.0, 3.48, 32.32], [7.6, 4.15, 31.25], [8.46, 1.65, 31.52], [-0.62, 2.58, 30.92], [6.59, 2.06, 30.59], [0.52, 1.51, 30.54], [-0.79, 3.59, 29.54], [0.1, 7.15, 48.92], [-1.83, 9.1, 48.63], [1.1, 5.55, 48.28], [-0.54, 8.32, 47.92], [0.61, 9.44, 47.32], [1.92, 6.58, 46.89], [-0.87, 7.64, 46.26], [-2.35, 6.9, 45.58], [0.31, 8.99, 45.1], [8.35, 5.42, 44.78], [1.97, 8.0, 44.63], [0.49, 5.44, 43.74], [-0.75, 7.94, 43.57], [-2.2, 9.29, 43.3], [-0.33, 6.52, 42.74], [-1.78, 5.69, 42.04], [0.54, 6.9, 41.4], [2.6, 8.9, 41.31], [1.97, 0.15, 40.46], [1.37, 8.0, 40.01], [-0.24, 9.09, 39.77], [7.83, 6.52, 39.48], [2.56, 9.21, 38.76], [0.25, 6.63, 38.47], [-1.36, 7.73, 38.23], [1.5, 5.8, 37.78], [7.78, 6.83, 36.93], [-0.53, 8.84, 36.84], [5.26, 0.25, 36.2], [0.34, 9.21, 35.51], [7.4, 6.44, 34.94], [0.72, 7.77, 34.66], [-1.25, 5.47, 34.48], [-2.05, 7.72, 33.43], [1.44, 5.57, 33.15], [-0.3, 6.78, 33.09], [2.3, 9.06, 32.25], [0.71, 8.26, 31.88], [-2.12, 8.97, 31.04], [-0.72, 6.24, 30.88], [0.36, 7.41, 30.31], [8.3, 5.19, 29.66], [1.77, 6.68, 29.9], [-0.26, 8.34, 29.01], [5.29, 7.15, 48.92], [3.35, 9.1, 48.63], [6.29, 5.55, 48.28], [4.65, 8.32, 47.92], [5.8, 9.44, 47.32], [7.11, 6.58, 46.89], [4.32, 7.64, 46.26], [2.83, 6.9, 45.58], [5.5, 8.99, 45.1], [3.16, 5.42, 44.78], [7.15, 8.0, 44.63], [5.68, 5.44, 43.74], [4.44, 7.94, 43.57], [2.99, 9.29, 43.3], [4.86, 6.52, 42.74], [3.41, 5.69, 42.04], [5.73, 6.9, 41.4], [-2.58, 8.9, 41.31], [7.16, 0.15, 40.46], [6.56, 8.0, 40.01], [4.94, 9.09, 39.77], [2.64, 6.52, 39.48], [-2.63, 9.21, 38.76], [5.44, 6.63, 38.47], [3.83, 7.73, 38.23], [6.68, 5.8, 37.78], [2.59, 6.83, 36.93], [4.66, 8.84, 36.84], [0.07, 0.25, 36.2], [5.53, 9.21, 35.51], [2.21, 6.44, 34.94], [5.87, 7.77, 34.67], [3.85, 5.48, 34.54], [3.24, 7.87, 32.99], [6.35, 5.43, 33.47], [4.84, 6.71, 33.19], [-2.91, 8.83, 32.47], [5.86, 8.15, 31.9], [2.9, 9.76, 30.83], [4.67, 5.88, 31.2], [5.47, 7.12, 30.47], [3.17, 6.02, 28.68], [6.89, 6.64, 29.73], [4.51, 7.68, 29.11]], "largest_force_eV_per_A": 0.043}, "notes_on_the_results": {"warnings": ["The slab of Y₃Al₅O₁₂ carries a field, by which its levels are put 0.13 eV higher at the interface than in its middle. The values are less sure for that.", "Y₃Al₅O₁₂'s bare levels, and so the dipole, are those of its partly filled plane, and may be far from a real surface's. So may the line-up, where the crystals hardly bond.", "The joined cell has rearranged, moving an atom of O in Mg₂V₂O₇ by 3.3 Å, and another search could end elsewhere.", "The crystals have begun to react or mix, and the values include that. These atoms have lost at least half of their shortest bonds to their own crystal, and are bonded to the other: 1 O of Mg₂V₂O₇ (from Mg to Al) and 1 Mg of Mg₂V₂O₇ (from O to O).", "Alone, the slab of Y₃Al₅O₁₂ has rearranged, moving an atom of O by 2.8 Å. Its bare levels are that slab's, and the work is measured against it.", "In the joined cell, through much of the slab of Mg₂V₂O₇, some distances between neighbours have changed by about 0.3 Å beyond any strain, so it may no longer have the structure that is named.", "The method joins the film to the table's slab again only where under 0.5 J/m² of work is left, so this joined cell is the search's own, and may not be the lowest. A lower one would have a higher work, and could have another line-up and dipole.", "The comparison with measurements had each search's own bare slabs and joined cell, so it doesn't test a work that is found this way."]}, "run_times": ["structure search with the learned potential PET-MAD and D3 (376 atoms): 1,621 s on 16 vCPUs (Intel Xeon).", "r²SCAN+rVV10 potentials and edges of a bulk crystal in our DFT code, 2 runs (22 to 80 atoms): 8 to 13 s each on 16 vCPUs (AMD EPYC).", "HSE06 band edges of a bulk crystal in our DFT code (80 atoms): 28 s on 60 vCPUs (AMD EPYC).", "HSE06 band edges of a bulk crystal in our DFT code (22 atoms): 21 s on 16 vCPUs (Intel Xeon).", "r²SCAN+rVV10 relaxation of a slab in our DFT code, 3 runs (176 to 376 atoms): 120 to 1,165 s each on 16 vCPUs (AMD EPYC, Intel Xeon).", "r²SCAN+rVV10 single point of a slab in our DFT code, 3 runs (176 to 376 atoms): 108 to 875 s each on 16 vCPUs (AMD EPYC, Intel Xeon).", "r²SCAN+rVV10 single point of the table's slab in our DFT code (200 atoms): 101 s on 16 vCPUs (AMD EPYC).", "HSE06 band edges of Y₃Al₅O₁₂, at listed points and over the zone, in our DFT code (80 atoms): 61 s on 16 vCPUs (AMD EPYC).", "HSE06 band edges of Mg₂V₂O₇, at listed points and over the zone, in our DFT code (22 atoms): 26 s on 16 vCPUs (AMD EPYC)."]}